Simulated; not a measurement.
{"formula": "CsLi4NbO5", "space_group": "P-1", "property": "band gap", "method": {"name": "HSE06, without phonons or spin–orbit coupling, but for the values that name the coupling", "program": "dft"}, "values": {"band_gap_eV": 5.26, "gap_type": "direct", "valence_top_at": "Γ", "conduction_bottom_at": "Γ", "least_direct_gap_eV": 5.26, "band_gap_with_spin_orbit_eV": 5.26}, "structure": {"cell": {"a": 5.878, "b": 5.906, "c": 9.391, "alpha": 95.58, "beta": 99.65, "gamma": 119.73}, "sites": [["Cs", "2i", 0.1168, 0.2809, 0.3999], ["Li", "2i", 0.1041, 0.9089, 0.0736], ["Li", "2i", 0.1645, 0.5173, 0.1102], ["Li", "2i", 0.3993, 0.0796, 0.9105], ["Li", "2i", 0.4128, 0.9227, 0.316], ["Nb", "2i", 0.3368, 0.5107, 0.8271], ["O", "2i", 0.0449, 0.7412, 0.2462], ["O", "2i", 0.2405, 0.7312, 0.9586], ["O", "2i", 0.2813, 0.2729, 0.0242], ["O", "2i", 0.4073, 0.7202, 0.6866], ["O", "2i", 0.4486, 0.2741, 0.7501]], "relaxed_in": "r²SCAN", "starting_structure": "a guess, made by putting other elements into another crystal's structure, and relaxing or resizing it with learned potentials"}, "ground_state": {"method": "r²SCAN", "program": "dft", "energy_above_hull_meV_per_atom": 0, "band_gap_eV": 4.21, "magnetic_order": "none"}, "notes_on_the_results": {"notes": ["Spin–orbit coupling doesn't change the gap in r²SCAN on this structure, and so is taken not to change HSE06's."], "on_the_method": {"known_error": "In our tests on 35 oxides of early transition metals to which it gave over 4 eV, HSE06's gap was always wider than the measured one, mostly an edge of absorption, by 1.0 eV on average."}}, "run_times": {"this_property": ["HSE06 single point with band energies (22 atoms, 24 k-points, bands at 5 k-points): 35 s on 16 vCPUs (Intel Xeon).", "r²SCAN+SOC single point with band energies (22 atoms, 40 k-points, with a search for the band edges over many further k-points): 35 s on 16 vCPUs (Intel Xeon).", "Together these used 19 vCPU-minutes.", "Of these, the runs added for a study of the band edges with spin–orbit coupling (methods run: r²SCAN+SOC) used 9.3 vCPU-minutes.", "A calculation may also rest on runs that weren't added for it."]}}